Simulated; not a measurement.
{"property": "nucleation of a metal on a surface: a small cluster, flat against heaped", "metal": "Cu", "atoms": 5, "substrate": "Ta(110)", "series": ["Cu clusters on Ta(110), by the number of atoms", "Clusters of 5 atoms on Ta(110), by the metal", "Clusters of 5 Cu atoms, by the substrate"], "slab": "The slab was cut from the bulk crystal, and its lowest 48 atoms are held. Its cell has 96 atoms.", "method": "Plane-wave PAW DFT, with a dipole correction, a 3×3 k-mesh and 0.15 eV of Gaussian smearing, from which the energies are extrapolated to none. r²SCAN+rVV10 (cutoff 450 eV) chose the structures. RPBE (420 eV) and PBEsol (420 eV) relaxed those again wherever they give a value, with no wider search. Each of these has its own lattice constant. In the DFT code each final energy had a search for lower electronic states with collinear spins, which doesn't try every magnetic order. There is no spin–orbit, zero-point or thermal term, and no vibrations were calculated. The free atom is in each method's lowest state, which needn't be the real atom's.", "search": "The learned potentials PET-MAD-S v1.6.0 and PET-OMat-S v1.0.0 (with D3) relaxed 200 random, grown and altered starts, and any that split or came within 4.3 Å of its periodic image was dropped. r²SCAN+rVV10 at 450 eV on a 2×2 k-mesh shifted off Γ began to relax 15 of their low structures, and went on with 5, of which 3 had the full settings. A potential also chose some of the relaxations' steps, but every structure here ends on DFT's own forces (at most 0.06 eV/Å, or 0.08 in the other relaxed methods).", "definitions": "A cluster is heaped if an atom sits on top of others, or stands over 1.2 Å above one and clearly further from the slab, so an upright one counts. Any other is called flat, and can be tilted, puckered or even three-dimensional. Either may be a saddle. One under which a bond of the slab has parted counts apart, as reacted. Reactions, alloying and defects weren't searched for. But for their difference, the energies are of the lower of flat and heaped, and a positive binding is a gain.", "known_errors": "This method missed our own marks against measurements. In r²SCAN+rVV10, dimers' binding on metals had a median error of 47% (0.09 eV; always guessing the measured median gives 34%), too strong in 6 of 14, with the right sign in 10 of 11 changes over 0.1 eV. Lone atoms' binding, nearly all on metals, had a median error of 26% (0.53 eV; always guessing the measured median gives 15%), too strong in 21 of 26, with the right sign in 48 of 62 changes over 0.1 eV. Whether the flat cluster of six is the lower gave the observed wetting in 50 of 59 pairs, and wrongly said 'wets' in 9 and 'does not wet' in 0, while guessing that metals alone are wetted gets 50. No nitride, silica or passivated face was among these. A search of twice the effort from another seed, on 25 random pairs of this sort, ended over 0.1 eV lower for 8 of 129 structures and as much higher for 1 (by at most 1.2 eV, or 11% of that one's binding against free atoms). It found 6 forms that the first hadn't, and missed 3. With a denser mesh (and a metal one layer thicker) or a wider sheet, the binding per atom of 12 clusters of four against free atoms moved by at most 0.09 eV (2%). Heaped less flat moved by at most 0.11 eV (10% of its mean size), but for one case whose new search missed the lowest heap, by 2.0 eV.", "energies_eV": {"heaped less flat, for the whole cluster (positive if flat is lower)": {"r²SCAN+rVV10": 1.02, "RPBE": 0.91, "PBEsol": 0.95}, "binding per atom, against lone adatoms": {"r²SCAN+rVV10": 0.1, "RPBE": 0.03, "PBEsol": 0.13}, "binding of the last atom, against a lone adatom": {"r²SCAN+rVV10": 0.12, "RPBE": -0.06, "PBEsol": 0.19}, "energy per atom over the bulk metal": {"r²SCAN+rVV10": -0.06, "RPBE": -0.25, "PBEsol": -0.05}, "binding per atom, against free atoms": {"r²SCAN+rVV10": 4.2, "RPBE": 3.28, "PBEsol": 4.12}, "binding against two clusters, of 3 and 2 atoms": {"r²SCAN+rVV10": 0.16, "RPBE": -0.02, "PBEsol": 0.21}}, "agreement_on_the_sign": {"heaped less flat, for the whole cluster (positive if flat is lower)": "all 3 methods agree", "binding per atom, against lone adatoms": "too close to tell, as a value is within 0.04 eV of zero"}, "structures_in_r²SCAN+rVV10": {"surface_cell_ang": [[11.41, -8.07], [7.61, 10.76]], "flat": {"shape": "planar", "raised_atoms": 0, "distances_between_neighbours_ang": [2.56, 2.56, 2.59, 2.59, 2.61, 3.16, 3.18], "each_atom's_nearest_in_the_slab_ang": ["Ta 2.51, Ta 2.65, Ta 2.78", "Ta 2.53, Ta 2.63", "Ta 2.53, Ta 2.60, Ta 2.90", "Ta 2.58, Ta 2.60, Ta 2.71", "Ta 2.49, Ta 2.65"], "heights_over_the_clean_slab's_highest_atom_but_H_ang": [1.93, 1.96, 1.94, 1.94, 1.95], "largest_move_of_a_slab_atom_but_H_ang": 0.11, "bader_charge_e": -1.95, "atoms'_Hirshfeld_moments_muB": [0.0, 0.0, 0.0, 0.0, 0.0], "moment_of_the_cell_muB": 0.0, "work_function_eV": 4.58, "binding_within_the_cluster_lifted_off_and_frozen_eV": 7.47, "binding_of_that_frozen_cluster_to_the_slab_eV": 13.51, "distance_to_its_periodic_image_ang": 8.6, "atoms_from_its_middle_ang": ["Cu -2.77 -1.17 -0.02", "Cu -0.21 -1.00 0.02", "Cu -0.99 1.43 0.00", "Cu 2.37 -0.88 -0.01", "Cu 1.60 1.62 0.00"], "nearest_slab_atoms_ang": ["Ta 0.82 0.25 -1.93", "Ta -2.14 0.29 -1.95", "Ta 1.66 -2.50 -1.88", "Ta -0.17 3.02 -1.89", "Ta 3.68 0.35 -1.89", "Ta -1.21 -2.48 -1.91", "Ta 2.71 3.02 -1.94", "Ta -4.08 -2.44 -1.93", "Ta -3.01 2.95 -1.86", "Ta -4.95 0.25 -1.88", "Ta 4.52 -2.38 -1.87"]}, "heaped": {"shape": "three-dimensional", "raised_atoms": 1, "distances_between_neighbours_ang": [2.35, 2.35, 2.46, 2.46, 2.63, 2.63, 2.63, 2.63], "each_atom's_nearest_in_the_slab_ang": ["Ta 2.63, Ta 2.63, Ta 2.76", "Ta 2.55, Ta 2.56", "Ta 2.63, Ta 2.63, Ta 2.76", "Ta 2.55, Ta 2.56", "Ta 3.43"], "heights_over_the_clean_slab's_highest_atom_but_H_ang": [2.0, 1.92, 2.0, 1.92, 3.49], "largest_move_of_a_slab_atom_but_H_ang": 0.12, "bader_charge_e": -1.61, "atoms'_Hirshfeld_moments_muB": [0.0, 0.0, 0.0, 0.0, 0.0], "moment_of_the_cell_muB": 0.0, "work_function_eV": 4.63, "binding_within_the_cluster_lifted_off_and_frozen_eV": 8.45, "binding_of_that_frozen_cluster_to_the_slab_eV": 11.51, "distance_to_its_periodic_image_ang": 9.7, "atoms_from_its_middle_ang": ["Cu -1.60 1.13 -0.26", "Cu 1.01 1.43 -0.35", "Cu 1.60 -1.13 -0.26", "Cu -1.01 -1.43 -0.35", "Cu 0.00 0.00 1.22"], "nearest_slab_atoms_ang": ["Ta 0.00 0.00 -2.21", "Ta -1.96 -2.77 -2.32", "Ta 1.96 2.77 -2.32", "Ta 2.90 0.06 -2.22", "Ta 0.91 -2.75 -2.22", "Ta -0.91 2.75 -2.22", "Ta -2.90 -0.05 -2.22", "Ta 3.74 -2.64 -2.18", "Ta -3.74 2.64 -2.18"]}}, "lone_adatom": {"binding_against_the_free_atom_eV": {"r²SCAN+rVV10": 4.09, "RPBE": 3.26, "PBEsol": 3.99}, "in_r²SCAN+rVV10": {"each_atom's_nearest_in_the_slab_ang": ["Ta 2.56, Ta 2.56, Ta 2.91, Ta 2.93"], "heights_over_the_clean_slab's_highest_atom_but_H_ang": [1.88], "largest_move_of_a_slab_atom_but_H_ang": 0.08, "bader_charge_e": -0.45, "atoms'_Hirshfeld_moments_muB": [0.0], "moment_of_the_cell_muB": 0.0, "work_function_eV": 4.85}}, "free_atom's_unpaired_electrons": {"r²SCAN+rVV10": 1.0, "RPBE": 1.0, "PBEsol": 1.0}, "bulk_metal_cohesive_energy_eV": {"r²SCAN+rVV10": 4.14, "RPBE": 3.04, "PBEsol": 4.08}, "clean_slab_in_r²SCAN+rVV10": {"work_function_eV": 4.99}, "other_runs": "Those of the lone adatom, the clean slab and the other references are in this pair's record of two atoms, and each smaller cluster's in its own.", "run_times": ["search for a cluster's structures on the learned potential PET-MAD-S v1.6.0 (101 atoms): 253 s on 8 vCPUs (Intel Xeon).", "search for a cluster's structures on the learned potential PET-OMat-S v1.0.0 (101 atoms): 238 s on 8 vCPUs (Intel Xeon).", "r²SCAN+rVV10 points of a first look at a cluster (first steps chosen on PET-MAD-S v1.6.0, corrected to them), in the DFT code, 6 runs (101 atoms): 326 to 363 s each on 8 vCPUs (AMD EPYC).", "r²SCAN+rVV10 points of a first look at a cluster (first steps chosen on PET-OMat-S v1.0.0, corrected to them), in the DFT code, 9 runs (101 atoms): 361 to 529 s each on 8 vCPUs (AMD EPYC).", "r²SCAN+rVV10 points that relax a cluster, with the search for lower states (first steps chosen on PET-OMat-S v1.0.0, corrected to them), in the DFT code (101 atoms): 2,128 s on 32 vCPUs (Intel Xeon).", "r²SCAN+rVV10 points that relax a cluster, with the search for lower states (first steps chosen on PET-MAD-S v1.6.0, corrected to them), in the DFT code, 2 runs (101 atoms): 1,287 to 1,454 s each on 32 vCPUs (AMD EPYC).", "RPBE points that relax a cluster, with the search for lower states (first steps chosen on PET-OMat-S v1.0.0, corrected to them), in the DFT code (101 atoms): 676 s on 32 vCPUs (Intel Xeon).", "PBEsol points that relax a cluster, with the search for lower states (first steps chosen on PET-OMat-S v1.0.0, corrected to them), in the DFT code (101 atoms): 432 s on 32 vCPUs (AMD EPYC).", "r²SCAN+rVV10 single points of a cluster lifted off its slab, with the search for lower states, in the DFT code, 2 runs (5 atoms): 90 to 101 s each on 8 vCPUs (AMD EPYC).", "RPBE points that relax a cluster, with the search for lower states (first steps chosen on PET-MAD-S v1.6.0, corrected to them), in the DFT code (101 atoms): 663 s on 32 vCPUs (AMD EPYC).", "PBEsol points that relax a cluster, with the search for lower states (first steps chosen on PET-MAD-S v1.6.0, corrected to them), in the DFT code (101 atoms): 502 s on 32 vCPUs (AMD EPYC)."]}